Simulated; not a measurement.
{"material": "P2₁/m Ir₄Si₅(001) on R3m InSe(0001)", "family": "metals on semiconductors and insulators", "design": {"substrate": "InSe R3m", "film": "Ir4Si5", "fit": 1}, "method": "One abrupt interface between two stoichiometric slabs in vacuum, at 0 K, with the film strained to the substrate. Indices are on the axes of each space group's standard setting. Each crystal was relaxed beforehand in r²SCAN+rVV10 in VASP. The learned potential PET-MAD ranked its faces and endings, and with D3 chose the arrangement, and but for magnetic metals and some other magnets set the film's thinning and inner displacements and each slab's far face, which DFT holds as they are. r²SCAN+rVV10 in our DFT code (PAW, 480 eV, dipole correction) relaxed up to 6 Å on each side of the interface, and the same atoms of each slab alone, for up to three pairs of endings. The values are those of the pair with the highest work of separation less the cost of its two cuts, which is the potential's less what the bare slabs gain in DFT. Band edges are those of the unstrained bulk crystals in HSE06, plus any spin–orbit shift from r²SCAN in VASP, lined up by the atoms' potentials in each slab's middle, and followed to the interface along any field there.", "check_against_measurements": {"summary": "The barriers were compared with published measurements on 249 pairs, whatever face was measured and with a pair's two barriers related by its measured gap, and were 0.45 eV off for electrons and 0.53 for holes (root mean square), with the largest misses on wide gaps. Their differences between two substrates under one metal beat predicting none, though for electrons only narrowly without the gaps of over 5 eV, but those between two metals on one substrate didn't: they were 0.44 eV off against 0.38, though 70% of those measured at 0.2 eV or more had the right sign. The works were compared with those of 62 pairs, mostly from liquid drops on ceramics or glass and then raised by 28% (the median by which the solid metals' calculated surface energies exceed their liquids' measured surface tensions), and were 0.76 J/m² too high on average, most of all on nitrides, SiC and diamond, and their differences were worse than predicting none (1.04 against 0.54 J/m²). The dipole is unchecked. Where two metals' barriers were calculated to differ by 0.65 eV or more, the measured difference was typically a third of that, so a ranking of metals is the calculation's, and may not hold in real contacts. The 25 electron barriers that were calculated at 0.6 eV or less, with 1.5 eV or more for holes, were 0.5 eV too low on average. About a fifth of the library was added after this comparison: most of its magnets, ordered alloys and semimetals, every crystal of over 24 atoms, and those with Pr, Nd or a noble gas. Eleven electron barriers with those metals, seven of them Cr's, were then 0.77 eV off, or 0.43 without Cr on BN, which was 2.2 eV too low. Three more were stopped unfinished.", "properties": {"electron barrier": {"bar": "missed, with an error in a change of substrate of 0.63 eV, against a bar of 0.40 and 1.31 for predicting no change", "least_change_taken_as_resolved": "0.65 eV"}, "hole barrier": {"bar": "missed, with an error in a change of substrate of 0.80 eV, against a bar of 0.40 and 1.71 for predicting no change", "least_change_taken_as_resolved": "0.8 eV"}}, "failed": {"a barrier's change between two metals on one substrate": "an error of 0.44 eV, against a bar of 0.40 and 0.38 for predicting no change", "work of separation": "an error in a change of 1.04 J/m², against a bar of 0.45 and 0.54 for predicting no change"}}, "known_limit": "Against measurements of liquid metals on crystals with a gap, this method's works of separation did worse than predicting no change. They are those of ideal, clean faces, and can be many times the measured ones, above all on diamond, SiC and nitrides. Our DFT code often warns that a k-mesh, which is shifted off Γ, lacks the crystal's symmetry. For 107 bulk crystals with that warning, the HSE06 gaps were within 0.1 eV of VASP's. Its effect on the slabs is untested.", "warnings": ["Nothing tests how far the two crystals would react in time, or whether this interface could be grown. Other faces, endings or oxygen contents can give very different values."], "caution": "Some of these results are doubtful; see the notes after them.", "substrate": {"formula": "InSe", "space_group": "R3m", "lattice_lengths_A": [4.022, 4.022, 25.297], "face": "(0001)", "cells_in_the_ending": 1, "outer_planes_before_relaxing": "Se, In at 1.3 Å", "on_the_relaxed_bare_face": "each element's outermost atom lies at a depth of 0.0 Å for Se and 1.3 Å for In", "hse06_gap_eV": 1.12, "r2scan_rvv10_gap_without_spin_orbit_coupling_eV": 0.8, "spin_orbit_coupling_included": true, "bare_ionisation_energy_eV": 5.68, "bare_electron_affinity_eV": 4.55}, "film": {"formula": "Ir4Si5", "space_group": "P2_1/m", "lattice_lengths_A": [5.893, 3.611, 12.346], "face": "(001)", "cells_in_the_ending": 1, "outer_planes_before_relaxing": "Si, Si at 1.0 Å, Ir₂ at 1.6 Å, Si at 2.7 Å", "on_the_relaxed_bare_face": "each element's outermost atom lies at a depth of 0.0 Å for Si and 1.7 Å for Ir", "note": "The lattice lengths are the unstrained crystal's, and the bare levels the strained film's.", "bare_work_function_eV": 4.71}, "fit": "2 cells of Ir₄Si₅(001) on 3 of InSe(0001), with [110] along [10-10], in 42.0 Å² and 72 atoms; the film is strained by +2.4% and −3.5% in the plane and +0.7% along its normal", "values": {"electron_barrier_eV": 0.07, "hole_barrier_eV": 1.06, "work_of_separation_J_per_m2": 0.6, "shortest_distance_across_A": 2.39, "interface_dipole_eV": 0.08}, "standard_errors": {"electron_barrier_eV": 0.2, "hole_barrier_eV": 0.2, "interface_dipole_eV": 0.2}, "definitions": {"electron_barrier_eV": "The substrate's conduction edge less the Fermi level.", "hole_barrier_eV": "The Fermi level less the substrate's valence edge.", "work_of_separation_J_per_m2": "The energy to part the interface into two relaxed slabs, with the film still strained.", "shortest_distance_across_A": "The shortest distance between an atom of the substrate and one of the film.", "interface_dipole_eV": "How far joining raises the film's levels against the substrate's, from where a common vacuum level puts them.", "standard_errors": "Rough allowances for tied endings, a field in a slab, charge in r²SCAN's bands or a semimetal's gap on the k-mesh. They aren't statistical, and leave out the method's own error."}, "search": ["the learned potential PET-MAD, with D3's dispersion, relaxed 30 placings of 3 pairs of endings, and has a work of separation of 0.74 J/m² for this one", "InSe ends, before relaxing and in one cell of its face, in Se, In at 1.3 Å", "Ir₄Si₅ ends, before relaxing and in one cell of its face, in Si, Si at 1.0 Å, Ir₂ at 1.6 Å, Si at 2.7 Å"], "other_endings": ["in the same DFT with Ir₄Si₅ ending in Si, Ir at 0.3 Å, Ir at 1.5 Å, Si at 1.9 Å, which ranks 0.16 J/m² behind: electron barrier −0.11 eV, hole barrier 1.24 eV, dipole +0.34 eV and work of separation 0.53 J/m², with a bare work function of 4.78 eV for Ir₄Si₅ and Ir–Se nearest across (its joined cell's furthest atom, of Se, moved 0.39 Å; less sure, for charge in r²SCAN's own bands and a negative barrier)", "in the same DFT with Ir₄Si₅ ending in Ir, Si at 0.3 Å, Si at 1.1 Å, Si at 2.1 Å, which ranks 0.24 J/m² behind: electron barrier −0.02 eV, hole barrier 1.15 eV, dipole +0.50 eV and work of separation 0.57 J/m², with a bare work function of 5.03 eV for Ir₄Si₅ and Ir–Se nearest across (its joined cell's furthest atom, of Si, moved 0.40 Å; less sure, for charge in r²SCAN's own bands and a negative barrier)"], "bonding": "shortest distance across 2.39 Å (Si–Se, the film's atom first); contacts within 1.17 times their covalent radii and 0.7 Å of both atoms' shortest: Si–Se 4.8 per nm² at 2.39–2.44 Å", "structure": {"cell_A": [[0.0, 6.966, 0.0], [-6.033, -3.483, 0.0], [0.0, 0.0, 50.4]], "symbols": "Se In In Se Se In In Se Se In In Se Se In In Se Se In In Se Se In In Se Se In In Se Se In In Se Se In In Se Si Ir Ir Si Si Si Ir Ir Si Si Ir Ir Si Si Ir Ir Si Si Si Ir Ir Si Si Si Ir Ir Si Si Ir Ir Si Si Ir Ir Si Si", "substrate_atoms": 36, "positions_from_the_learned_potential_A": [[-2.01, 3.49, 7.32], [-4.02, 2.33, 8.59], [-4.02, 2.32, 11.39], [-0.0, 0.0, 12.66], [-4.02, 2.32, 15.76], [-2.01, 1.16, 17.03], [-2.01, 1.16, 19.82], [-4.02, 2.32, 21.09], [-2.01, 1.16, 24.2], [-4.03, -0.0, 25.47], [-5.89, 3.37, 28.25], [-1.86, 1.24, 29.49], [-4.02, 0.01, 7.32], [-6.03, -1.15, 8.59], [-0.0, 2.32, 11.39], [-2.01, 3.48, 12.66], [-0.0, 2.32, 15.76], [-4.02, -2.32, 17.03], [-4.02, -2.32, 19.82], [0.0, 2.32, 21.09], [-4.02, -2.32, 24.2], [-0.0, 0.0, 25.44], [-1.85, 3.6, 28.2], [-3.93, 4.55, 29.66], [-6.03, -3.48, 7.32], [-2.01, -1.15, 8.59], [-2.01, -1.16, 11.39], [-4.02, 0.0, 12.66], [-2.01, -1.16, 15.76], [-6.03, 1.16, 17.03], [0.0, 4.64, 19.82], [-2.01, -1.16, 21.09], [-0.0, 4.64, 24.2], [-2.02, 3.49, 25.42], [-4.06, 0.0, 28.34], [-6.01, 1.17, 29.74], [-3.69, 4.78, 43.08], [-2.93, 2.61, 42.67], [-2.73, -0.52, 41.6], [-5.03, -1.03, 41.24], [-3.36, 1.87, 40.52], [-3.23, -1.39, 39.49], [-5.43, -1.72, 38.91], [-2.11, 0.56, 38.86], [-4.28, 0.27, 37.76], [-1.31, 1.94, 37.02], [-5.14, -1.25, 36.09], [-2.44, -0.03, 36.11], [-3.26, 2.01, 35.16], [-3.33, -1.58, 34.37], [-5.59, -1.67, 33.27], [-2.14, 0.34, 33.38], [-4.34, 0.25, 32.71], [-1.38, 1.79, 31.75], [-0.68, 3.03, 43.08], [-5.95, -2.62, 42.67], [-5.74, 1.23, 41.6], [-2.01, 4.2, 41.24], [-0.34, 0.13, 40.52], [-0.21, 3.83, 39.49], [-2.42, 3.5, 38.91], [-5.12, 2.3, 38.86], [-1.27, 5.49, 37.76], [-4.32, 3.69, 37.04], [-2.16, 3.98, 36.08], [-5.45, 1.74, 36.13], [-0.26, 0.3, 35.18], [-0.25, 3.8, 34.47], [-2.32, 3.34, 33.26], [-5.19, 2.29, 33.38], [-1.28, 5.33, 32.58], [-4.21, 3.89, 32.0]], "relaxed_positions_A": [[-2.01, 3.49, 7.32], [-4.02, 2.33, 8.59], [-4.02, 2.32, 11.39], [0.0, 0.0, 12.66], [-4.02, 2.32, 15.76], [-2.01, 1.16, 17.03], [-2.01, 1.16, 19.82], [-4.02, 2.32, 21.09], [-2.01, 1.16, 24.2], [-4.04, 0.02, 25.5], [-5.72, 3.27, 28.26], [-1.64, 1.19, 29.59], [-4.02, 0.01, 7.32], [-6.03, -1.15, 8.59], [0.0, 2.32, 11.39], [-2.01, 3.48, 12.66], [0.0, 2.32, 15.76], [-4.02, -2.32, 17.03], [-4.02, -2.32, 19.82], [0.0, 2.32, 21.09], [-4.02, -2.32, 24.2], [0.01, 0.0, 25.45], [-1.75, 3.56, 28.24], [-3.8, 4.35, 29.85], [-6.03, -3.48, 7.32], [-2.01, -1.15, 8.59], [-2.01, -1.16, 11.39], [-4.02, 0.0, 12.66], [-2.01, -1.16, 15.76], [-6.03, 1.16, 17.03], [0.0, 4.64, 19.82], [-2.01, -1.16, 21.09], [0.0, 4.64, 24.2], [-2.01, 3.48, 25.44], [-3.61, -0.3, 28.29], [-5.7, 0.97, 29.54], [-3.64, 4.6, 43.25], [-2.88, 2.44, 42.85], [-2.67, -0.69, 41.78], [-4.98, -1.2, 41.42], [-3.3, 1.69, 40.7], [-3.18, -1.56, 39.66], [-5.38, -1.9, 39.09], [-2.05, 0.39, 39.04], [-4.23, 0.1, 37.94], [-1.25, 1.78, 37.18], [-5.07, -1.43, 36.26], [-2.38, -0.18, 36.26], [-3.2, 1.85, 35.33], [-3.26, -1.73, 34.55], [-5.54, -1.9, 33.43], [-2.16, 0.19, 33.51], [-4.32, 0.0, 32.8], [-1.31, 1.65, 31.91], [-0.62, 2.86, 43.25], [-5.9, -2.79, 42.85], [-5.69, 1.05, 41.78], [-1.96, 4.02, 41.42], [-0.29, -0.05, 40.7], [-0.16, 3.66, 39.66], [-2.36, 3.33, 39.09], [-5.07, 2.13, 39.04], [-1.21, 5.32, 37.94], [-4.26, 3.51, 37.21], [-2.11, 3.83, 36.26], [-5.39, 1.57, 36.29], [-0.2, 0.12, 35.33], [-0.19, 3.59, 34.65], [-2.26, 3.18, 33.43], [-5.11, 2.03, 33.53], [-1.23, 5.2, 32.82], [-4.17, 3.66, 32.16]], "largest_force_eV_per_A": 0.048}, "notes_on_the_results": {"warnings": ["The Fermi level has reached r²SCAN's own conduction band, whose carriers hold it back, so the barriers are less sure. The edges are read just behind the relaxed atoms."]}, "run_times": ["structure search with the learned potential PET-MAD and D3 (72 atoms): 138 s on 16 vCPUs (AMD EPYC).", "r²SCAN+rVV10 potentials and edges of a bulk crystal in our DFT code (4 atoms): 8 s on 16 vCPUs (Intel Xeon).", "HSE06 band edges of a bulk crystal in our DFT code (4 atoms): 13 s on 16 vCPUs (AMD EPYC).", "r²SCAN+rVV10 relaxation of a slab in our DFT code, 7 runs (36 to 72 atoms): 51 to 475 s each on 16 vCPUs (AMD EPYC, Intel Xeon).", "r²SCAN+rVV10 single point of a slab in our DFT code, 7 runs (36 to 72 atoms): 29 to 401 s each on 16 vCPUs (AMD EPYC, Intel Xeon)."]}